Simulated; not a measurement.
{"material": "amorphous Al₄₇Si₄₂Ta₁₁ oxynitride with 14% N", "family": "silicate, aluminate and oxynitride glasses", "design": {"Al": 47, "Mg": 0, "Sr": 0, "La": 0, "Y": 0, "Sc": 0, "Ta": 11, "Ti": 0, "nitrogen": 14}, "nominal_atomic_percent": {"Al": 17.4, "Si": 15.55, "Ta": 4.07, "O": 54.16, "N": 8.82}, "method": "One small cell of this glass, which a learned potential quenched from the melt. r²SCAN in the DFT code relaxed the atoms without spin, in a cell whose volume the potential had set, and HSE06 was run on the result. A gap lies between a cell's highest filled and lowest empty levels at Γ, so tail and defect states count. The formation energy is from the elements' crystals and O₂ and N₂ molecules, with no correction. The quench is many orders of magnitude faster than any real melt's, and the glass has no hydrogen or pores, so a deposited film may be denser or lighter. This composition may crystallise, unmix or lose nitrogen when it is really melted.", "check_against_measurements": "None of these values has been checked against measurements.", "atoms_in_the_cell": {"Al": 13, "N": 7, "O": 43, "Si": 12, "Ta": 4}, "shows_crystalline_order": false, "formation_energy_ev_per_atom": -2.7, "r2scan_gap_ev": 3.11, "hse06_gap_ev": 4.143, "relaxation": {"converged": true, "steps": 17, "energy_change_ev": -0.269, "largest_force_left_ev_per_angstrom": 0.023}, "structure_from_the_learned_potential": {"cubic_cell_side_angstrom": 10.153, "positions_angstrom": {"Al": [[3.426, 2.141, 6.366], [3.59, 4.918, 7.67], [9.056, 8.772, 4.259], [8.238, 1.706, 9.086], [0.044, 1.093, 3.411], [2.486, 9.032, 8.403], [9.925, 9.689, 8.72], [4.739, 7.453, 3.622], [1.683, 8.969, 5.824], [6.485, 4.626, 3.881], [4.678, 7.768, 6.616], [9.361, 5.78, 4.14], [5.409, 0.222, 7.815]], "N": [[4.814, 5.998, 6.837], [3.562, 5.033, 9.554], [5.361, 3.618, 2.838], [6.57, 1.553, 8.294], [0.837, 4.586, 0.64], [0.676, 8.288, 4.442], [4.684, 0.832, 3.391]], "O": [[3.106, 5.43, 1.901], [1.706, 7.916, 1.793], [1.229, 9.666, 9.889], [0.842, 5.782, 3.259], [8.131, 4.891, 3.158], [3.449, 9.99, 1.156], [8.112, 8.843, 5.697], [8.696, 10.138, 2.916], [6.037, 6.313, 3.487], [5.108, 8.453, 2.293], [5.999, 5.732, 0.977], [3.464, 2.846, 4.762], [0.974, 9.338, 7.415], [8.612, 7.258, 3.453], [5.28, 3.028, 10.075], [2.685, 10.126, 4.951], [9.555, 1.157, 7.942], [7.763, 8.279, 1.251], [3.079, 7.078, 3.918], [6.535, 4.349, 8.153], [9.922, 5.172, 8.415], [3.927, 9.975, 8.582], [8.681, 0.386, 0.124], [9.861, 5.638, 5.76], [1.865, 1.736, 6.967], [6.068, 8.744, 7.375], [8.743, 3.2, 9.819], [10.113, 0.958, 5.183], [2.242, 7.479, 9.261], [8.599, 8.621, 8.32], [0.261, 2.826, 3.03], [4.748, 0.853, 6.183], [6.346, 0.331, 1.353], [4.293, 3.172, 7.571], [7.435, 6.594, 7.03], [9.981, 3.257, 6.548], [8.651, 5.742, 0.588], [3.02, 2.861, 2.152], [6.726, 4.452, 5.561], [3.014, 8.212, 6.8], [1.122, 0.328, 2.306], [4.965, 8.64, 4.979], [1.972, 4.832, 7.033]], "Si": [[6.381, 5.355, 6.855], [0.295, 1.709, 6.616], [1.871, 9.565, 1.255], [9.479, 4.61, 9.877], [4.884, 10.002, 1.967], [7.663, 8.207, 7.098], [7.879, 9.898, 1.409], [5.719, 2.983, 8.492], [1.59, 7.347, 3.407], [4.187, 2.508, 3.354], [0.357, 4.758, 6.93], [4.274, 0.005, 4.834]], "Ta": [[1.48, 4.037, 2.354], [2.236, 6.047, 0.226], [7.524, 6.516, 1.889], [4.709, 4.4, 1.065]]}}, "structure_relaxed_by_dft": {"cubic_cell_side_angstrom": 10.153, "positions_angstrom": {"Al": [[3.421, 2.083, 6.37], [3.672, 4.883, 7.473], [9.062, 8.77, 4.296], [8.213, 1.654, 9.067], [0.014, 1.166, 3.47], [2.526, 8.976, 8.461], [9.984, 9.653, 8.728], [4.717, 7.441, 3.592], [1.722, 8.872, 5.876], [6.52, 4.644, 3.857], [4.715, 7.743, 6.593], [9.365, 5.84, 4.165], [5.403, 0.186, 7.84]], "N": [[4.907, 5.971, 6.704], [3.547, 4.879, 9.342], [5.34, 3.665, 2.836], [6.552, 1.522, 8.311], [0.714, 4.336, 0.712], [0.654, 8.226, 4.528], [4.652, 0.853, 3.406]], "O": [[2.947, 5.477, 1.592], [1.64, 8.125, 1.908], [1.229, 9.678, 9.919], [0.819, 5.826, 3.234], [8.155, 4.946, 3.108], [3.411, 10.119, 1.185], [8.128, 8.825, 5.739], [8.674, 0.002, 2.961], [6.056, 6.33, 3.437], [5.019, 8.473, 2.272], [5.941, 5.713, 0.967], [3.48, 2.852, 4.796], [1.015, 9.263, 7.458], [8.591, 7.288, 3.432], [5.312, 3.088, 10.061], [2.674, 10.045, 4.957], [9.565, 1.106, 7.971], [7.698, 8.303, 1.283], [3.069, 7.018, 3.879], [6.56, 4.331, 8.109], [0.136, 5.22, 8.579], [3.934, 9.963, 8.621], [8.643, 0.435, 0.199], [9.855, 5.632, 5.8], [1.856, 1.736, 6.97], [6.078, 8.708, 7.398], [8.641, 3.24, 9.646], [10.062, 1.032, 5.232], [2.307, 7.424, 9.324], [8.604, 8.635, 8.383], [0.269, 2.921, 3.212], [4.717, 0.791, 6.197], [6.31, 0.357, 1.382], [4.35, 3.139, 7.493], [7.522, 6.577, 7.074], [9.955, 3.289, 6.741], [8.632, 5.763, 0.523], [3.042, 2.963, 2.177], [6.879, 4.482, 5.516], [3.06, 8.146, 6.852], [1.085, 0.529, 2.291], [4.962, 8.614, 4.959], [2.037, 4.838, 6.878]], "Si": [[6.477, 5.346, 6.822], [0.28, 1.739, 6.668], [1.833, 9.678, 1.306], [9.452, 4.562, 9.902], [4.839, 10.029, 1.977], [7.687, 8.195, 7.149], [7.842, 9.931, 1.459], [5.736, 2.976, 8.469], [1.589, 7.406, 3.394], [4.181, 2.534, 3.381], [0.433, 4.767, 6.934], [4.259, 10.127, 4.831]], "Ta": [[1.434, 4.085, 2.399], [2.096, 5.75, 9.992], [7.514, 6.521, 1.877], [4.645, 4.393, 1.07]]}}, "run_times": ["a learned potential's quench at 7 K/ps in LAMMPS, 4 melts to a run, 4 runs (397 atoms): 3,292 to 3,937 s each on 4 vCPUs (AMD EPYC).", "a learned potential's quench of 6 small cells in LAMMPS (81 atoms): 190 s on 4 vCPUs (AMD EPYC).", "r²SCAN relaxation, 6 runs (78 to 81 atoms): 27 to 150 s each on 16 vCPUs (AMD EPYC, Intel Xeon).", "r²SCAN single point, 6 runs (78 to 81 atoms): 6 to 14 s each on 16 vCPUs (AMD EPYC, Intel Xeon).", "HSE06 single point, 6 runs (78 to 81 atoms): 12 to 31 s each on 16 vCPUs (AMD EPYC, Intel Xeon)."]}